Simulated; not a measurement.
{"series": "Reactions of ZnH(C2H5) in the gas: exchange at Zn–C2H5", "what_changes": "the other molecule", "about": "These values are gathered from the members' own records, and the series may have further members that aren't given here. A pair of members is compared in the methods that have both. The methods disagree on it if two put it in opposite orders, each by more than any stated margin, and it's otherwise too close to tell if one is within that margin. Signs are counted likewise. A percentage is null where the mean size is within the margin. Agreement between methods doesn't show that they're right.", "quantities": [{"quantity": "the reaction's enthalpy at 298 K, in kJ/mol", "methods_and_checks": ["Single points in def2-TZVPD in PySCF, on ωB97X-D3(BJ) structures (or in a few cases ωB97X-V's) that the learned potential OrbMol-v2 proposed, with harmonic thermal terms. Each is one reaction of free molecules in the gas, which was listed by rule, and the pair may react faster in another way. Against measurements on small molecules, ωB97M-V missed three of our five marks. Its reaction enthalpies are off by 7 kJ/mol on average (8%) in 27 cases with no transition metal, which passed, and by 20 (24%) in 14 with one, which missed. Its 16 rates of abstraction are off threefold on average, which passed. Its 12 other rates are off twentyfold, and their changes between like cases by 106%, which missed. The worst are its only two of transition metals: Ti(NMe2)4 with NH3 is ten million times too slow, for no known reason, and Fe(CO)4 with H2, which changes spin, 20,000 times too fast. Its 20 activation energies are off by 7 kJ/mol (42%), which missed. In that order CCSD(T), which lacks that Ti case, is off by 6%, 16%, elevenfold, eightfold and 21%. Four more cases have no calculated rate. Nearly all the rates are of silanes and germanes, and none is of Mo, W, Ru, Rh or Ir, nor of an exchange between centres, a silylation, an addition to an oxo or a transfer of O."], "members": [{"member": "ZnH(C2H5) + H2 → ZnH2 + C2H6", "ωB97M-V": -41.7, "PW6B95-D3(BJ)": -40.5, "PBE0-D3(BJ)": -40.2, "r²SCAN-D4": -37.0}, {"member": "ZnH(C2H5) + SiH4 → ZnH2 + SiH3CH2CH3", "ωB97M-V": -23.2, "PW6B95-D3(BJ)": -19.5, "PBE0-D3(BJ)": -21.5, "r²SCAN-D4": -20.1}], "agreement": {"margin": 4.0, "all methods": {"on_each_member's_sign": {"agree": 2, "disagree": 0}, "on_each_pair's_order": {"agree": 1, "disagree": 0}}, "PW6B95-D3(BJ) against ωB97M-V": {"on_each_member's_sign": {"agree": 2, "disagree": 0}, "on_each_pair's_order": {"agree": 1, "disagree": 0}, "mean_difference": 2.45, "mean_absolute_difference_as_percent_of_the_mean_size": 7.6, "mean_absolute_difference_in_changes_between_members_as_percent_of_their_mean_size": 13.5}, "PBE0-D3(BJ) against ωB97M-V": {"on_each_member's_sign": {"agree": 2, "disagree": 0}, "on_each_pair's_order": {"agree": 1, "disagree": 0}, "mean_difference": 1.6, "mean_absolute_difference_as_percent_of_the_mean_size": 4.9, "mean_absolute_difference_in_changes_between_members_as_percent_of_their_mean_size": 1.1}, "r²SCAN-D4 against ωB97M-V": {"on_each_member's_sign": {"agree": 2, "disagree": 0}, "on_each_pair's_order": {"agree": 1, "disagree": 0}, "mean_difference": 3.9, "mean_absolute_difference_as_percent_of_the_mean_size": 12.0, "mean_absolute_difference_in_changes_between_members_as_percent_of_their_mean_size": 8.6}}}, {"quantity": "the enthalpy of the fastest path's highest saddle over the free reactants at 298 K, in kJ/mol", "methods_and_checks": ["Single points in def2-TZVPD in PySCF, on ωB97X-D3(BJ) structures (or in a few cases ωB97X-V's) that the learned potential OrbMol-v2 proposed, with harmonic thermal terms. Each is one reaction of free molecules in the gas, which was listed by rule, and the pair may react faster in another way. Against measurements on small molecules, ωB97M-V missed three of our five marks. Its reaction enthalpies are off by 7 kJ/mol on average (8%) in 27 cases with no transition metal, which passed, and by 20 (24%) in 14 with one, which missed. Its 16 rates of abstraction are off threefold on average, which passed. Its 12 other rates are off twentyfold, and their changes between like cases by 106%, which missed. The worst are its only two of transition metals: Ti(NMe2)4 with NH3 is ten million times too slow, for no known reason, and Fe(CO)4 with H2, which changes spin, 20,000 times too fast. Its 20 activation energies are off by 7 kJ/mol (42%), which missed. In that order CCSD(T), which lacks that Ti case, is off by 6%, 16%, elevenfold, eightfold and 21%. Four more cases have no calculated rate. Nearly all the rates are of silanes and germanes, and none is of Mo, W, Ru, Rh or Ir, nor of an exchange between centres, a silylation, an addition to an oxo or a transfer of O."], "members": [{"member": "ZnH(C2H5) + H2 → ZnH2 + C2H6", "ωB97M-V": 164.3, "PW6B95-D3(BJ)": 163.6, "PBE0-D3(BJ)": 149.3, "r²SCAN-D4": 144.8}, {"member": "ZnH(C2H5) + SiH4 → ZnH2 + SiH3CH2CH3", "ωB97M-V": 129.1, "PW6B95-D3(BJ)": 120.8, "PBE0-D3(BJ)": 116.1, "r²SCAN-D4": 112.8}], "agreement": {"margin": 4.0, "all methods": {"on_each_member's_sign": {"agree": 2, "disagree": 0}, "on_each_pair's_order": {"agree": 1, "disagree": 0}}, "PW6B95-D3(BJ) against ωB97M-V": {"on_each_member's_sign": {"agree": 2, "disagree": 0}, "on_each_pair's_order": {"agree": 1, "disagree": 0}, "mean_difference": -4.5, "mean_absolute_difference_as_percent_of_the_mean_size": 3.1, "mean_absolute_difference_in_changes_between_members_as_percent_of_their_mean_size": 21.6}, "PBE0-D3(BJ) against ωB97M-V": {"on_each_member's_sign": {"agree": 2, "disagree": 0}, "on_each_pair's_order": {"agree": 1, "disagree": 0}, "mean_difference": -14.0, "mean_absolute_difference_as_percent_of_the_mean_size": 9.5, "mean_absolute_difference_in_changes_between_members_as_percent_of_their_mean_size": 5.7}, "r²SCAN-D4 against ωB97M-V": {"on_each_member's_sign": {"agree": 2, "disagree": 0}, "on_each_pair's_order": {"agree": 1, "disagree": 0}, "mean_difference": -17.9, "mean_absolute_difference_as_percent_of_the_mean_size": 12.2, "mean_absolute_difference_in_changes_between_members_as_percent_of_their_mean_size": 9.1}}}]}